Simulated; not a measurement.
{"series": "The ideal strength of C40 crystals in shear on (1 1 -2 1) along [-1 2 -1 -3]", "what_changes": "the crystal", "about": "These values are gathered from the members' own records, and the series may have further members that aren't given here. A pair of members is compared in the methods that have both. The methods disagree on it if two put it in opposite orders, each by more than any stated margin, and it's otherwise too close to tell if one is within that margin. Signs are counted likewise. A percentage is null where the mean size is within the margin. Agreement between methods doesn't show that they're right.", "quantities": [{"quantity": "the peak stress, in GPa", "methods_and_checks": ["The ideal strength is the first peak of the true stress against the engineering strain, along a path that keeps the cell's periodicity and the symmetry that the load leaves. It is an upper bound for a crystal with no defects, and real ones usually fail far below it. Each functional followed its own path in VASP 6.6.1 (a patched build). On the cases calculated so far, the main method missed its check against published measurements, most of them taken from abstracts or at second hand: a crystal's lowest limit in shear differed from the stress at an indenter's first pop-in by 38% (1.9 GPa) at the median of 22 crystals, and was the higher in 12, and the order was right in 83% of the pairs whose measurements differ by over 30%."], "members": [{"member": "C40 TiSi2", "r2SCAN": 16.5, "PBEsol": 16.7, "RPBE": 14.5}, {"member": "C40 VSi2", "r2SCAN": 23.1, "PBEsol": 22.5, "RPBE": 20.1}], "agreement": {"margin": 0.2, "all methods": {"on_each_member's_sign": {"agree": 2, "disagree": 0}, "on_each_pair's_order": {"agree": 1, "disagree": 0}}, "PBEsol against r2SCAN": {"on_each_member's_sign": {"agree": 2, "disagree": 0}, "on_each_pair's_order": {"agree": 1, "disagree": 0}, "mean_difference": -0.2, "mean_absolute_difference_as_percent_of_the_mean_size": 2.0, "mean_absolute_difference_in_changes_between_members_as_percent_of_their_mean_size": 12.1}, "RPBE against r2SCAN": {"on_each_member's_sign": {"agree": 2, "disagree": 0}, "on_each_pair's_order": {"agree": 1, "disagree": 0}, "mean_difference": -2.5, "mean_absolute_difference_as_percent_of_the_mean_size": 12.6, "mean_absolute_difference_in_changes_between_members_as_percent_of_their_mean_size": 15.2}}}, {"quantity": "the strain at the peak, in per cent", "methods_and_checks": ["The ideal strength is the first peak of the true stress against the engineering strain, along a path that keeps the cell's periodicity and the symmetry that the load leaves. It is an upper bound for a crystal with no defects, and real ones usually fail far below it. Each functional followed its own path in VASP 6.6.1 (a patched build). On the cases calculated so far, the main method missed its check against published measurements, most of them taken from abstracts or at second hand: a crystal's lowest limit in shear differed from the stress at an indenter's first pop-in by 38% (1.9 GPa) at the median of 22 crystals, and was the higher in 12, and the order was right in 83% of the pairs whose measurements differ by over 30%."], "members": [{"member": "C40 TiSi2", "r2SCAN": 24.5, "PBEsol": 26.8, "RPBE": 24.5}, {"member": "C40 VSi2", "r2SCAN": 21.0, "PBEsol": 21.0, "RPBE": 21.0}], "agreement": {"margin": 2.0, "all methods": {"on_each_member's_sign": {"agree": 2, "disagree": 0}, "on_each_pair's_order": {"agree": 1, "disagree": 0}}, "PBEsol against r2SCAN": {"on_each_member's_sign": {"agree": 2, "disagree": 0}, "on_each_pair's_order": {"agree": 1, "disagree": 0}, "mean_difference": 1.15, "mean_absolute_difference_as_percent_of_the_mean_size": 5.1, "mean_absolute_difference_in_changes_between_members_as_percent_of_their_mean_size": 65.7}, "RPBE against r2SCAN": {"on_each_member's_sign": {"agree": 2, "disagree": 0}, "on_each_pair's_order": {"agree": 1, "disagree": 0}, "mean_difference": 0.0, "mean_absolute_difference_as_percent_of_the_mean_size": 0.0, "mean_absolute_difference_in_changes_between_members_as_percent_of_their_mean_size": 0.0}}}]}